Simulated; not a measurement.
{"material": "amorphous Si₉₂Ta₈ oxide", "family": "silicate, aluminate and oxynitride glasses", "design": {"Al": 0, "Mg": 0, "Sr": 0, "La": 0, "Y": 0, "Sc": 0, "Ta": 8, "Ti": 0, "nitrogen": 0}, "nominal_atomic_percent": {"Si": 30.26, "Ta": 2.63, "O": 67.11}, "method": "One small cell of this glass, which a learned potential quenched from the melt. r²SCAN in the DFT code relaxed the atoms without spin, in a cell whose volume the potential had set, and HSE06 was run on the result. A gap lies between a cell's highest filled and lowest empty levels at Γ, so tail and defect states count. The formation energy is from the elements' crystals and O₂ and N₂ molecules, with no correction. The quench is many orders of magnitude faster than any real melt's, and the glass has no hydrogen or pores, so a deposited film may be denser or lighter. This composition may crystallise or unmix when it is really melted.", "check_against_measurements": "None of these values has been checked against measurements.", "atoms_in_the_cell": {"O": 53, "Si": 24, "Ta": 2}, "shows_crystalline_order": false, "formation_energy_ev_per_atom": -2.885, "r2scan_gap_ev": 4.736, "hse06_gap_ev": 5.994, "relaxation": {"converged": true, "steps": 6, "energy_change_ev": -0.087, "largest_force_left_ev_per_angstrom": 0.033}, "structure_from_the_learned_potential": {"cubic_cell_side_angstrom": 10.674, "positions_angstrom": {"O": [[10.413, 9.423, 7.358], [0.718, 10.193, 4.12], [7.372, 1.571, 2.814], [7.372, 2.811, 0.476], [4.437, 8.742, 2.291], [9.441, 8.267, 3.49], [1.061, 8.181, 2.454], [6.618, 0.295, 5.169], [0.312, 5.303, 9.411], [2.196, 2.107, 0.546], [5.087, 8.829, 6.007], [5.158, 1.827, 1.788], [0.245, 1.436, 2.391], [9.09, 3.448, 9.108], [0.308, 7.841, 10.502], [7.458, 8.297, 7.116], [3.725, 0.291, 5.677], [3.016, 0.924, 9.016], [3.152, 8.42, 4.442], [9.165, 9.492, 1.168], [9.291, 7.062, 8.608], [2.723, 8.232, 0.336], [9.512, 0.154, 9.518], [1.357, 10.284, 0.944], [0.129, 3.818, 7.051], [7.754, 8.915, 9.68], [10.624, 1.261, 7.292], [7.964, 5.172, 0.052], [5.388, 5.322, 1.244], [7.309, 9.634, 3.085], [1.071, 7.284, 7.926], [2.82, 1.23, 2.778], [0.355, 2.159, 4.877], [9.096, 0.554, 4.319], [3.658, 3.449, 9.272], [7.598, 7.426, 1.659], [6.766, 6.639, 9.083], [5.288, 10.24, 8.183], [5.442, 1.641, 9.577], [6.425, 3.847, 8.892], [3.724, 3.871, 2.614], [7.195, 0.318, 0.454], [5.233, 7.753, 0.024], [4.422, 10.219, 0.09], [0.574, 7.913, 5.3], [1.045, 2.827, 9.155], [2.387, 9.134, 6.787], [4.396, 2.39, 4.497], [8.127, 0.18, 7.347], [4.953, 6.338, 3.675], [4.862, 2.452, 7.086], [2.353, 2.41, 6.435], [3.052, 6.455, 2.356]], "Si": [[10.605, 3.9, 8.688], [0.714, 2.412, 6.432], [5.098, 2.935, 8.645], [3.582, 9.35, 5.727], [7.569, 0.367, 3.859], [7.838, 7.711, 8.576], [4.291, 5.358, 2.462], [8.376, 8.674, 2.352], [0.115, 6.897, 9.173], [10.603, 0.94, 3.914], [6.717, 1.627, 1.324], [3.819, 1.887, 5.931], [3.883, 7.572, 3.283], [4.19, 8.756, 0.683], [4.056, 2.294, 2.901], [1.653, 1.05, 1.64], [4.511, 0.337, 9.385], [0.319, 8.619, 3.845], [1.273, 8.646, 0.897], [0.921, 8.449, 6.812], [8.427, 10.129, 10.523], [7.724, 3.782, 9.922], [9.667, 0.102, 7.872], [2.48, 2.353, 9.657]], "Ta": [[6.505, 9.906, 6.772], [6.601, 6.479, 0.351]]}}, "structure_relaxed_by_dft": {"cubic_cell_side_angstrom": 10.674, "positions_angstrom": {"O": [[10.415, 9.423, 7.371], [0.714, 10.203, 4.093], [7.365, 1.569, 2.824], [7.396, 2.803, 0.469], [4.375, 8.796, 2.318], [9.442, 8.301, 3.51], [1.054, 8.18, 2.45], [6.634, 0.262, 5.183], [0.288, 5.298, 9.386], [2.196, 2.102, 0.518], [5.091, 8.798, 6.049], [5.166, 1.866, 1.777], [0.244, 1.435, 2.368], [9.088, 3.432, 9.077], [0.313, 7.831, 10.496], [7.451, 8.29, 7.118], [3.739, 0.265, 5.726], [3.019, 0.929, 8.982], [3.164, 8.391, 4.476], [9.158, 9.507, 1.175], [9.257, 7.055, 8.63], [2.734, 8.21, 0.314], [9.521, 0.164, 9.533], [1.38, 10.268, 0.945], [0.121, 3.818, 7.026], [7.758, 8.922, 9.682], [10.628, 1.262, 7.283], [7.95, 5.165, 0.022], [5.386, 5.335, 1.225], [7.292, 9.63, 3.075], [1.04, 7.267, 7.912], [2.821, 1.256, 2.753], [0.345, 2.162, 4.859], [9.098, 0.531, 4.297], [3.658, 3.444, 9.248], [7.638, 7.41, 1.687], [6.708, 6.667, 9.105], [5.294, 10.218, 8.211], [5.434, 1.64, 9.578], [6.426, 3.833, 8.878], [3.756, 3.899, 2.644], [7.189, 0.312, 0.474], [5.285, 7.814, 0.099], [4.381, 10.243, 0.093], [0.578, 7.925, 5.295], [1.042, 2.832, 9.131], [2.392, 9.109, 6.813], [4.391, 2.363, 4.499], [8.135, 0.161, 7.374], [5.002, 6.384, 3.637], [4.861, 2.414, 7.091], [2.342, 2.399, 6.421], [3.067, 6.461, 2.354]], "Si": [[10.597, 3.897, 8.658], [0.707, 2.413, 6.412], [5.101, 2.926, 8.639], [3.595, 9.32, 5.759], [7.563, 0.354, 3.861], [7.803, 7.707, 8.59], [4.313, 5.388, 2.463], [8.385, 8.683, 2.362], [0.093, 6.892, 9.167], [10.599, 0.946, 3.89], [6.726, 1.633, 1.33], [3.81, 1.869, 5.936], [3.89, 7.582, 3.287], [4.185, 8.772, 0.708], [4.061, 2.313, 2.9], [1.651, 1.052, 1.62], [4.499, 0.341, 9.377], [0.323, 8.63, 3.846], [1.287, 8.625, 0.892], [0.917, 8.444, 6.812], [8.427, 10.134, 10.524], [7.729, 3.779, 9.904], [9.676, 0.108, 7.881], [2.479, 2.354, 9.623]], "Ta": [[6.511, 9.89, 6.794], [6.623, 6.5, 0.381]]}}, "run_times": ["a learned potential's quench at 7 K/ps in LAMMPS, 4 melts to a run, 4 runs (398 to 402 atoms): 3,990 to 4,940 s each on 4 vCPUs (AMD EPYC).", "a learned potential's quench of 6 small cells in LAMMPS (79 atoms): 240 s on 4 vCPUs (AMD EPYC).", "r²SCAN relaxation, 6 runs (79 atoms): 26 to 91 s each on 16 vCPUs (AMD EPYC, Intel Xeon).", "r²SCAN single point, 6 runs (79 atoms): 6 to 10 s each on 16 vCPUs (AMD EPYC).", "HSE06 single point, 6 runs (79 atoms): 16 to 27 s each on 16 vCPUs (AMD EPYC, Intel Xeon)."]}